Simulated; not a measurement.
{"formula": "YPt4In6", "space_group": "I-42m", "property": "Bader charges", "method": {"name": "r²SCAN, with Bader's analysis of the density", "program": "our DFT code", "known_error": "In our tests on over 100 crystals, our DFT code's and VASP's mean charges of an element differed by 0.01 e in the median, and by about 0.3 e at most, in perchlorates, where our DFT code's match a calculation with all the electrons."}, "notes": ["Sites are numbered by element in the order of the structure's list, and are given only where an element's atoms differ by 0.05 e or more.", "A Bader charge is not an oxidation state: in a salt it's usually smaller, and in an alloy it also counts how the atoms share the space.", "Our own script averages the atoms' charges, and gives any maximum of the density on a bond between two like atoms of a non-metal or metalloid to those atoms.", "Electrons between the atoms, as in an electride, count as an atom's unless the density has a maximum there.", "The values leave out spin–orbit coupling."], "values": {"mean_charges_e": {"Y": 1.79, "Pt": -1.27, "In": 0.55}, "charges_of_unlike_sites_e": {"In1": 0.66, "In2": 0.49}, "mean_basin_volumes_Å3": {"Y": 17.3, "Pt": 24.6, "In": 21.1}}, "structure": {"cell": {"a": 6.985, "c": 9.939}, "sites": [["Y", "2a", 0, 0, 0], ["Pt", "8i", 0.1868, 0.1868, 0.4278], ["In", "4c", 0, 0.5, 0], ["In", "8i", 0.166, 0.166, 0.7063]], "relaxed_in": "r²SCAN", "starting_structure": "a guess, made by putting other elements into a known structure and scaling its cell"}, "ground_state": {"method": "r²SCAN", "program": "our DFT code", "energy_above_hull_meV_per_atom": 53, "magnetic_order": "none"}, "run_times": {"this_property": ["Our DFT code, r²SCAN single point with Bader charges (11 atoms, 7×7×7 k-mesh): 46 s on 4 vCPUs (AMD EPYC)."]}}